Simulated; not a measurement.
{"property": "local vibrational modes of a defect", "host": "bixbyite Y₂O₃", "formula": "Y2O3", "defect": "an interstitial H", "symbol": "H_i", "charge": "-1", "space_group_of_the_host": "Ia-3", "series": ["Local modes of an interstitial atom in bixbyite Y₂O₃", "Local modes of H_i in bixbyite Y₂O₃, by charge", "Local modes of H_i(-1) across hosts"], "method": "Every value is calculated by DFT, and not measured, in the plane-wave PAW program VASP 6.6.1, and is in the meta-GGA r²SCAN unless it's under another method's name. The cell has 80 sites, on the lattice of r²SCAN in our DFT code, with one mean-value k-point, a cutoff of 500 eV and the PAW files H_GW, O_GW_new and Y_sv. Its charge has a uniform background, and its forces no correction for that. Each run began with a rough one in PBEsol, from neutral atoms, whose mismatch in charge can set off a BRMIX warning there. The form and spin that it starts from were the lowest at this charge in HSE06, in a search of many sites, shapes and spins in our DFT code, on an earlier build, in which this charge is stable for some Fermi levels. That leaves out states whose carrier spreads into the host's bands. Such a search misses a lower form in about 4% of cases. r²SCAN relaxed that start, and moved the light atom (H#1) by ±0.02 Å along three axes. The other force constants began as the perfect supercell's in r²SCAN, with guessed springs for new bonds. Those that a local mode needs were then calculated, by further moves along it, until at least 95% of it lay along calculated moves. That analysis is by our own code. To compare methods, the screened hybrid HSE06 and the GGAs PBEsol and RPBE were each set to relax the defect in that cell, and to move it there along the highest of those modes, up to three (only the highest of a degenerate set), allowing for a small change in their shape. All keep that one lattice. Each method's own would change its values. There is no dispersion term, spin–orbit coupling, temperature or zero-point expansion of the lattice.", "lab_check": "For modes of H, r²SCAN passed a check against 43 measured lines, mostly stretches, in Si, Ge, III–V and II–VI compounds and oxides. Taking the anharmonic fundamental where one is given, it was 3.3% off on average and 12% at worst, and its changes between defects in one host were 15% off, with the right sign in all 61 that were over 3%. Ten of those stretches have only a harmonic value, which was 5% too high on average. With the same anharmonic shifts, HSE06 was about 4% off (mostly too high), PBEsol 6% (mostly too low) and RPBE 3%. Over both H and heavier atoms, 45 isotope shifts were 4.6% off. Most of the measured lines were read in abstracts, reviews and tables, and no mode in a gap of the host's bands was among them.", "known_error": "In 95 defects in oxides, nitrides and other crystals with wide gaps, a cell of about twice this size changed local modes by 0.5% on average and 2.6% at most, but for one that relaxed otherwise. A 2×2×2 k-mesh changed those of about 120 defects by 0.2% on average and 3% at most. Harder PAW files at 950 eV changed 115 defects' modes by 0.5% on average and 7% at most. Moving every atom changed three defects' by at most 0.2%. A mode near a band's edge can count as local in one cell and not in another, and one can be missed if it's weakly localised, above all in a gap, or if it lies mostly on a displaced neighbour. Under 1,000 cm⁻¹ HSE06's values, which come from its forces, are now and then rough. ", "definitions": "A local mode here lies outside the perfect crystal's phonon bands (over 1% above their top, or in a gap and 2.5% clear of them), and has at least 30% of its kinetic energy on the light atoms and their neighbours. The defect's other atoms may have modes of their own, which are given apart, and only where they were calculated and lie over 2% above the bands. The point group is that of the atoms within about 3 Å of the defect, to 0.05 Å. Modes that it makes degenerate are given as one, at their mean, since the cell's shape and its k-points can split them, and can lower the point group too. Wavenumbers are harmonic unless they're called anharmonic, and are for each element's commonest isotope. Whether a mode shows in infrared absorption or Raman scattering isn't calculated. A light atom's force constants and own wavenumbers are with every other atom held, along its three principal axes, and aren't lines of a spectrum. Its quartiles are those of the wavenumbers among which its kinetic energy along that axis is shared once all atoms move. Inside the host's bands these are rough, since they rest mostly on the perfect crystal's force constants, and are no sharp lines. A small v is a vacancy.", "structure_in_r²SCAN": {"shape": "One H lies between the sites, with 4 Y at 2.30 to 2.32 Å and 6 O at 2.53 to 2.59 Å.", "point_group": "C3", "atoms_Å": {"H#1": "0.000 0.000 0.000", "Y#2": "-1.484 -1.355 -1.126", "Y#3": "-1.126 1.483 1.355", "Y#4": "1.356 1.125 -1.483", "Y#5": "1.339 -1.339 1.339", "O#6": "0.462 2.490 0.053", "O#7": "0.054 -0.461 -2.490", "O#8": "-2.491 -0.053 0.462", "O#9": "2.586 0.073 0.056", "O#10": "0.056 -2.585 -0.073", "O#11": "-0.073 -0.056 2.586"}, "largest_force_left_eV/Å": 0.009}, "electrons_in_r²SCAN": {"net_spin_μB": 0, "least_gap_within_one_spin_at_the_k_point_eV": 4.33, "energies_of_other_net_spins_above_it_unrelaxed_eV": {"2 μB": 4.63}}, "top_of_the_host's_phonon_bands_in_r²SCAN": "619 cm⁻¹, from the force constants of a perfect cell of 160 sites. Those lack the long-range field of the longest longitudinal optical waves, which may lie higher, or in a gap. Without that field a gap among the optical bands can also close, and a mode in it then isn't listed.", "local_modes": [{"r²SCAN_wavenumber_cm⁻¹": 1135, "degeneracy": 2, "split_in_this_cell_into_cm⁻¹": [1137, 1133], "lies": "83% above the host's phonon bands", "shares_of_its_kinetic_energy": {"H#1": 0.97}, "isotopes_in_r²SCAN": [{"change": "D in place of H at H#1", "wavenumber_cm⁻¹": 815, "shift_cm⁻¹": -319.6, "ratio_of_H's_to_D's": 1.392}], "by_method_cm⁻¹": {"r²SCAN": 1137, "HSE06": 1134, "PBEsol": 1086, "RPBE": 1111}, "methods'_range_as_%_of_their_mean": 4.5}, {"r²SCAN_wavenumber_cm⁻¹": 992, "degeneracy": 1, "lies": "60% above the host's phonon bands", "shares_of_its_kinetic_energy": {"H#1": 0.95}, "moves_for_a_longest_of_1": {"H#1": "-0.59 0.57 -0.57"}, "changes_of_bonds_with_those_moves": {"H#1–Y#3": -0.32, "H#1–Y#2": -0.33, "H#1–Y#4": -0.3, "H#1–Y#5": 1.0, "H#1–O#7": -0.47, "H#1–O#6": -0.46, "H#1–O#8": -0.48, "H#1–O#10": 0.58, "H#1–O#9": 0.61, "H#1–O#11": 0.59}, "direction_of_H#1's_move": "1° from a ⟨111⟩ direction", "isotopes_in_r²SCAN": [{"change": "D in place of H at H#1", "wavenumber_cm⁻¹": 725, "shift_cm⁻¹": -267.0, "ratio_of_H's_to_D's": 1.368}], "by_method_cm⁻¹": {"r²SCAN": 992, "HSE06": 994, "PBEsol": 964, "RPBE": 971}, "methods'_range_as_%_of_their_mean": 3.0}], "light_atoms_in_r²SCAN": [{"atom": "H#1", "neighbours_Å": {"Y#3": 2.303, "Y#2": 2.303, "Y#4": 2.303, "Y#5": 2.319, "O#7": 2.533, "O#6": 2.533, "O#8": 2.534, "O#10": 2.587, "O#9": 2.587, "O#11": 2.588}, "principal_axes": [{"axis": "-0.27 0.53 0.80", "force_constant_eV/Å²": 4.69, "own_wavenumber_cm⁻¹": 1124, "quartiles_cm⁻¹": [1140, 1140, 1140]}, {"axis": "0.76 0.63 -0.16", "force_constant_eV/Å²": 4.66, "own_wavenumber_cm⁻¹": 1121, "quartiles_cm⁻¹": [1130, 1130, 1130]}, {"axis": "-0.59 0.57 -0.57", "force_constant_eV/Å²": 3.49, "own_wavenumber_cm⁻¹": 971, "quartiles_cm⁻¹": [990, 990, 990]}], "harmonic_zero_point_energy_saved_by_D_meV": 58}], "bonds_by_method_Å": {"mean from H#1 to Y#3, Y#2, Y#4 and Y#5": {"r²SCAN": 2.307, "HSE06": 2.308, "PBEsol": 2.308, "RPBE": 2.304}}, "host_crystal": {"primitive_cell_Å": ["5.3045 5.3045 5.3045", "5.3045 -5.3045 -5.3045", "-5.3045 5.3045 -5.3045"], "supercell_matrices": {"80 sites": [[1, 0, 1], [0, 1, 1], [-1, -1, 0]]}}, "run_times": ["r²SCAN relaxation, force constants and local modes, in VASP, in the small cell (81 atoms): 2,450 s on 16 vCPUs (AMD EPYC).", "HSE06 relaxation and displacements, in VASP, in the small cell (81 atoms): 1,343 s on 32 vCPUs (AMD EPYC).", "PBEsol relaxation and displacements, in VASP, in the small cell (81 atoms): 530 s on 16 vCPUs (Intel Xeon).", "RPBE relaxation and displacements, in VASP, in the small cell (81 atoms): 455 s on 16 vCPUs (AMD EPYC).", "r²SCAN single point at another spin, in VASP, in the small cell (81 atoms): 282 s on 16 vCPUs (AMD EPYC)."]}